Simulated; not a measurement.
{"material": "F-43m SiC(110) on Pnma GdAlO₃(001)", "family": "junctions of semiconductors and insulators", "design": {"substrate": "GdAlO3", "film": "SiC", "fit": 1}, "method": "One abrupt interface between two stoichiometric slabs in vacuum, at 0 K, with the film strained to the substrate. Indices are on the axes of each space group's standard setting. Each crystal was relaxed beforehand in r²SCAN+rVV10 in VASP. The learned potential PET-MAD ranked its faces and endings, and with D3 chose the arrangement, and but for magnetic metals and some other magnets set the film's thinning and inner displacements and each slab's far face, which DFT holds as they are. r²SCAN+rVV10 in our DFT code (PAW, 480 eV, dipole correction) relaxed up to 6 Å on each side of the interface, and the same atoms of each slab alone, for up to three pairs of endings. The values are those of the pair with the highest work of separation less the cost of its two cuts, which is the potential's less what the bare slabs gain in DFT. Band edges are those of the unstrained bulk crystals in HSE06, plus any spin–orbit shift from r²SCAN in VASP, lined up by the atoms' potentials in each slab's middle, and followed to the interface along any field there.", "check_against_measurements": {"summary": "The valence offsets were compared with published measurements on 103 pairs, whatever face was measured, and the conduction offsets on 40, many of them derived from measured gaps. They were 0.91 and 0.93 eV off (root mean square). Half of the valence offsets were within 0.38 eV, but 19 missed by over 1 eV, and the worst by 3.9 eV. Sorted afterwards, those with a face that is said to be made neutral by a partly filled plane, or with a warning of a field, did no better than predicting no change, and those with a gap of over 6 eV were about 1.2 eV off. The work and the dipole are unchecked. About a fifth of the library was added after this comparison: most of its magnets, ordered alloys and semimetals, every crystal of over 24 atoms, and those with Pr, Nd or a noble gas.", "properties": {"valence offset": {"bar": "missed, with a mean error in a change of 0.92 eV, against a bar of 0.35 and 1.76 for predicting no change", "least_change_taken_as_resolved": "0.95 eV"}, "conduction offset": {"bar": "missed, with a mean error in a change of 0.70 eV, against a bar of 0.35 and 1.42 for predicting no change", "least_change_taken_as_resolved": "0.95 eV"}}}, "known_limit": "Where our DFT code holds a lanthanide's 4f shell in the core, it uses pslibrary's PAW files with an added f projector. That projector was set by agreement with VASP, so a repeat in VASP isn't wholly independent. Our DFT code often warns that a k-mesh, which is shifted off Γ, lacks the crystal's symmetry. For 107 bulk crystals with that warning, the HSE06 gaps were within 0.1 eV of VASP's. Its effect on the slabs is untested.", "warnings": ["The 4f electrons of Gd are held in the core, as for a trivalent atom, by pslibrary's PAW files with an added f projector that was set by agreement with VASP.", "Nothing tests how far the two crystals would react in time, or whether this interface could be grown. Other faces, endings or oxygen contents can give very different values."], "caution": "Some of these results are doubtful; see the notes after them.", "substrate": {"formula": "GdAlO3", "space_group": "Pnma", "lattice_lengths_A": [5.278, 7.403, 5.214], "face": "(001)", "cells_in_the_ending": 1, "outer_planes_before_relaxing": "O₂, O at 0.7 Å, Gd₂Al₂ at 1.1 Å, O at 1.5 Å", "on_the_relaxed_bare_face": "each element's outermost atom lies at a depth of 0.0 Å for O, 0.8 Å for Gd and 1.0 Å for Al", "hse06_gap_eV": 6.84, "r2scan_rvv10_gap_without_spin_orbit_coupling_eV": 5.81, "spin_orbit_coupling_included": true, "bare_ionisation_energy_eV": 7.66, "bare_electron_affinity_eV": 0.83}, "film": {"formula": "SiC", "space_group": "F-43m", "lattice_lengths_A": [4.35, 4.35, 4.35], "face": "(110)", "cells_in_the_ending": 1, "outer_planes_before_relaxing": "SiC, SiC at 1.5 Å", "on_the_relaxed_bare_face": "each element's outermost atom lies at a depth of 0.0 Å for C and 0.2 Å for Si", "note": "The lattice lengths are the unstrained crystal's, and the bare levels the strained film's.", "hse06_gap_eV": 2.22, "r2scan_rvv10_gap_without_spin_orbit_coupling_eV": 1.68, "spin_orbit_coupling_included": false, "bare_ionisation_energy_eV": 6.61, "bare_electron_affinity_eV": 4.38}, "fit": "3 cells of SiC(110) on 1 of GdAlO₃(001), with [1-1-2] along [100], in 39.1 Å² and 142 atoms; the film is strained by −0.9% and −1.8% in the plane and +0.5% along its normal", "values": {"valence_offset_eV": 3.08, "conduction_offset_eV": -1.53, "work_of_separation_J_per_m2": 3.65, "shortest_distance_across_A": 1.68, "interface_dipole_eV": 2.02, "alignment": "straddling (type I), with the lower conduction edge in SiC and the higher valence edge in SiC"}, "standard_errors": {"work_of_separation_J_per_m2": 0.04, "interface_dipole_eV": 0.22}, "definitions": {"valence_offset_eV": "The film's valence edge less the substrate's.", "conduction_offset_eV": "The film's conduction edge less the substrate's.", "work_of_separation_J_per_m2": "The energy to part the interface into two relaxed slabs, with the film still strained.", "shortest_distance_across_A": "The shortest distance between an atom of the substrate and one of the film.", "interface_dipole_eV": "How far joining raises the film's levels against the substrate's, from where a common vacuum level puts them.", "standard_errors": "Rough allowances for tied endings, a field in a slab, charge in r²SCAN's bands or a semimetal's gap on the k-mesh. They aren't statistical, and leave out the method's own error."}, "search": ["the learned potential PET-MAD, with D3's dispersion, relaxed 48 placings of 2 pairs of endings, and has a work of separation of 3.59 J/m² for this one", "GdAlO₃ ends, before relaxing and in one cell of its face, in O₂, O at 0.7 Å, Gd₂Al₂ at 1.1 Å, O at 1.5 Å", "SiC ends, before relaxing and in one cell of its face, in SiC, SiC at 1.5 Å", "the potential has no spin, and was given Y in place of Gd"], "other_endings": ["in the same DFT with GdAlO₃ ending in O, O at 0.4 Å, O at 1.1 Å, Gd₂Al₂ at 1.5 Å (the cut goes through a plane of O₂, and leaves it partly filled, with O), which ranks 0.07 J/m² behind: valence offset +3.08 eV, conduction offset −1.53 eV, dipole +1.58 eV and work of separation 3.72 J/m², with a bare ionisation energy of 8.11 eV for GdAlO₃ and Si–O nearest across (its joined cell's furthest atom, of O, moved 0.74 Å)", "another pair of endings ties with the first, in this ranking or in the potential's alone, so its values could have come first"], "bonding": "shortest distance across 1.68 Å (Si–O, the film's atom first); contacts within 1.17 times their covalent radii and 0.7 Å of both atoms' shortest: Si–O 7.7 per nm² at 1.68–1.79 Å, C–Al 5.1 per nm² at 2.22–2.29 Å, C–Gd 2.6 per nm² at 2.37 Å", "structure": {"cell_A": [[5.278, 0.0, 0.0], [0.0, 7.403, 0.0], [0.0, 0.0, 50.4]], "symbols": "O O O Gd Al Al Gd O O O O O O Gd Al Al Gd O O O O O O Gd Al Al Gd O O O O O O Gd Al Al Gd O O O O O O Gd Al Al Gd O O O O O O Gd Al Al Gd O O O O O O Gd Al Al Gd O O O Si C Si C Si C Si C Si C Si C Si C Si C Si C Si C Si C Si C Si C Si C Si C Si C Si C Si C Si C Si C Si C Si C Si C Si C Si C Si C Si C Si C Si C Si C Si C Si C Si C Si C Si C Si C", "substrate_atoms": 70, "positions_from_the_learned_potential_A": [[1.69, 3.58, 7.36], [1.69, 0.13, 7.36], [5.28, 5.55, 7.9], [2.72, 1.85, 8.19], [0.14, 7.35, 8.33], [0.14, 3.75, 8.33], [2.41, 5.55, 8.16], [5.06, 1.85, 8.4], [3.75, 3.98, 9.29], [3.76, 7.12, 9.29], [1.06, 3.98, 9.88], [1.07, 7.12, 9.88], [2.49, 1.85, 10.41], [4.99, 5.55, 10.77], [2.64, 0.0, 10.84], [2.64, 3.7, 10.84], [0.23, 1.85, 10.9], [2.77, 5.55, 11.26], [4.16, 3.37, 11.92], [4.16, 0.33, 11.93], [1.55, 3.38, 12.37], [1.55, 0.32, 12.37], [0.08, 5.55, 13.03], [2.85, 1.85, 13.38], [0.0, 0.0, 13.43], [0.0, 3.7, 13.43], [2.42, 5.55, 13.48], [5.2, 1.85, 13.83], [3.77, 4.0, 14.55], [3.77, 7.1, 14.55], [1.13, 4.0, 14.92], [1.13, 7.1, 14.92], [2.56, 1.85, 15.64], [5.06, 5.55, 15.99], [2.64, 0.0, 16.04], [2.64, 3.7, 16.04], [0.22, 1.85, 16.09], [2.72, 5.55, 16.43], [4.15, 3.4, 17.16], [4.15, 0.3, 17.16], [1.51, 3.4, 17.53], [1.51, 0.3, 17.53], [0.08, 5.55, 18.25], [2.85, 1.85, 18.59], [0.0, 0.0, 18.64], [0.0, 3.7, 18.64], [2.42, 5.55, 18.69], [5.2, 1.85, 19.04], [3.8, 3.98, 19.83], [3.74, 7.09, 19.75], [1.15, 4.06, 20.08], [1.09, 7.13, 20.2], [2.54, 1.84, 20.82], [5.06, 5.57, 21.14], [2.64, 0.02, 21.28], [2.56, 3.67, 21.23], [0.13, 1.79, 21.27], [2.72, 5.55, 21.6], [3.92, 3.43, 22.67], [4.15, 0.34, 22.36], [1.27, 3.24, 22.53], [1.52, 0.27, 22.88], [5.26, 5.54, 23.37], [2.72, 1.89, 23.84], [0.14, 7.28, 24.09], [0.12, 3.76, 23.87], [2.86, 5.51, 23.77], [5.24, 1.9, 24.57], [1.71, 4.02, 24.82], [3.74, 7.14, 24.81], [0.09, 0.0, 42.79], [3.8, 6.66, 43.04], [2.91, 7.28, 41.54], [1.16, 6.66, 41.5], [0.27, 7.28, 39.93], [3.78, 6.68, 39.96], [2.91, 7.28, 38.41], [1.15, 6.67, 38.4], [0.27, 7.28, 36.86], [3.78, 6.67, 36.86], [2.91, 7.28, 35.32], [1.15, 6.67, 35.32], [0.27, 7.28, 33.77], [3.78, 6.67, 33.77], [2.91, 7.28, 32.23], [1.15, 6.67, 32.23], [0.28, 7.28, 30.67], [3.79, 6.67, 30.69], [2.92, 7.28, 29.16], [1.15, 6.68, 29.12], [0.29, 7.27, 27.54], [3.81, 6.65, 27.62], [2.87, 7.39, 26.23], [1.19, 6.66, 25.91], [1.85, 2.47, 42.79], [0.28, 1.72, 43.04], [4.67, 2.34, 41.54], [2.92, 1.72, 41.5], [2.03, 2.35, 39.93], [0.26, 1.74, 39.96], [4.67, 2.34, 38.41], [2.91, 1.74, 38.4], [2.03, 2.34, 36.86], [0.27, 1.74, 36.86], [4.67, 2.34, 35.32], [2.9, 1.74, 35.32], [2.03, 2.34, 33.77], [0.27, 1.74, 33.77], [4.67, 2.34, 32.23], [2.9, 1.74, 32.23], [2.03, 2.35, 30.69], [0.27, 1.74, 30.69], [4.67, 2.34, 29.15], [2.9, 1.74, 29.17], [2.03, 2.37, 27.63], [0.29, 1.72, 27.6], [4.61, 2.37, 26.16], [2.91, 1.77, 26.18], [3.61, 4.94, 42.79], [2.04, 4.19, 43.04], [1.15, 4.81, 41.54], [4.68, 4.19, 41.5], [3.79, 4.81, 39.93], [2.02, 4.21, 39.96], [1.15, 4.81, 38.41], [4.67, 4.2, 38.4], [3.79, 4.81, 36.86], [2.03, 4.2, 36.86], [1.15, 4.81, 35.32], [4.66, 4.2, 35.32], [3.79, 4.81, 33.77], [2.03, 4.2, 33.77], [1.15, 4.81, 32.23], [4.66, 4.2, 32.23], [3.79, 4.81, 30.67], [2.02, 4.21, 30.69], [1.14, 4.82, 29.16], [4.65, 4.2, 29.11], [3.77, 4.8, 27.53], [2.0, 4.23, 27.64], [1.05, 4.82, 26.17], [4.62, 4.2, 25.97]], "relaxed_positions_A": [[1.69, 3.58, 7.36], [1.69, 0.13, 7.36], [5.28, 5.55, 7.9], [2.72, 1.85, 8.19], [0.14, 7.35, 8.33], [0.14, 3.75, 8.33], [2.41, 5.55, 8.16], [5.06, 1.85, 8.4], [3.75, 3.98, 9.29], [3.76, 7.12, 9.29], [1.06, 3.98, 9.88], [1.07, 7.12, 9.88], [2.49, 1.85, 10.41], [4.99, 5.55, 10.77], [2.64, 0.0, 10.84], [2.64, 3.7, 10.84], [0.23, 1.85, 10.9], [2.77, 5.55, 11.26], [4.16, 3.37, 11.92], [4.16, 0.33, 11.93], [1.55, 3.38, 12.37], [1.55, 0.32, 12.37], [0.08, 5.55, 13.03], [2.85, 1.85, 13.38], [0.0, 0.0, 13.43], [0.0, 3.7, 13.43], [2.42, 5.55, 13.48], [5.2, 1.85, 13.83], [3.77, 4.0, 14.55], [3.77, 7.1, 14.55], [1.13, 4.0, 14.92], [1.13, 7.1, 14.92], [2.56, 1.85, 15.64], [5.06, 5.55, 15.99], [2.64, 0.0, 16.04], [2.64, 3.7, 16.04], [0.22, 1.85, 16.09], [2.72, 5.55, 16.43], [4.15, 3.4, 17.16], [4.15, 0.3, 17.16], [1.51, 3.4, 17.53], [1.51, 0.3, 17.53], [0.08, 5.55, 18.25], [2.85, 1.85, 18.59], [0.0, 0.0, 18.64], [0.0, 3.7, 18.64], [2.42, 5.55, 18.69], [5.2, 1.85, 19.04], [3.81, 3.97, 19.83], [3.76, 7.11, 19.76], [1.16, 4.03, 20.05], [1.11, 7.14, 20.16], [2.58, 1.84, 20.86], [5.09, 5.57, 21.19], [2.63, 0.02, 21.28], [2.56, 3.67, 21.24], [0.08, 1.8, 21.31], [2.68, 5.55, 21.57], [3.92, 3.46, 22.67], [4.12, 0.28, 22.39], [1.26, 3.29, 22.54], [1.47, 0.28, 22.87], [5.28, 5.54, 23.43], [2.69, 1.9, 23.89], [0.12, 7.28, 24.13], [0.11, 3.76, 23.9], [2.81, 5.52, 23.77], [5.23, 1.9, 24.59], [1.7, 3.99, 24.87], [3.74, 7.14, 24.85], [0.09, 0.0, 42.86], [3.8, 6.66, 43.11], [2.91, 7.28, 41.61], [1.17, 6.66, 41.57], [0.27, 7.28, 40.0], [3.78, 6.67, 40.03], [2.91, 7.28, 38.48], [1.15, 6.67, 38.47], [0.27, 7.28, 36.93], [3.79, 6.67, 36.93], [2.91, 7.28, 35.39], [1.15, 6.67, 35.39], [0.27, 7.28, 33.84], [3.79, 6.67, 33.84], [2.91, 7.28, 32.29], [1.15, 6.67, 32.29], [0.28, 7.28, 30.74], [3.79, 6.66, 30.76], [2.93, 7.28, 29.22], [1.16, 6.67, 29.18], [0.3, 7.26, 27.59], [3.82, 6.65, 27.68], [2.89, 7.38, 26.28], [1.2, 6.65, 25.96], [1.85, 2.47, 42.86], [0.29, 1.72, 43.11], [4.67, 2.34, 41.61], [2.93, 1.72, 41.57], [2.03, 2.35, 40.0], [0.26, 1.74, 40.03], [4.67, 2.34, 38.48], [2.91, 1.73, 38.47], [2.03, 2.34, 36.93], [0.27, 1.74, 36.93], [4.67, 2.34, 35.39], [2.91, 1.74, 35.39], [2.03, 2.34, 33.84], [0.27, 1.74, 33.84], [4.67, 2.34, 32.29], [2.91, 1.74, 32.29], [2.03, 2.34, 30.76], [0.27, 1.73, 30.75], [4.67, 2.33, 29.2], [2.91, 1.74, 29.23], [2.03, 2.37, 27.69], [0.29, 1.72, 27.65], [4.62, 2.37, 26.2], [2.92, 1.76, 26.25], [3.61, 4.94, 42.86], [2.04, 4.19, 43.11], [1.15, 4.81, 41.61], [4.68, 4.19, 41.57], [3.79, 4.81, 40.0], [2.02, 4.21, 40.03], [1.16, 4.81, 38.48], [4.67, 4.2, 38.47], [3.79, 4.81, 36.93], [2.03, 4.2, 36.93], [1.15, 4.81, 35.39], [4.67, 4.2, 35.39], [3.79, 4.81, 33.84], [2.03, 4.2, 33.84], [1.15, 4.81, 32.29], [4.67, 4.2, 32.29], [3.79, 4.8, 30.74], [2.02, 4.2, 30.76], [1.14, 4.82, 29.22], [4.65, 4.19, 29.17], [3.77, 4.8, 27.59], [2.0, 4.22, 27.69], [1.06, 4.8, 26.22], [4.61, 4.19, 26.02]], "largest_force_eV_per_A": 0.013}, "notes_on_the_results": {"warnings": ["The joined cell has rearranged, moving an atom of O in GdAlO₃ by 2.1 Å, and another search could end elsewhere."]}, "run_times": ["structure search with the learned potential PET-MAD and D3 (142 atoms): 447 s on 16 vCPUs (AMD EPYC).", "r²SCAN+rVV10 potentials and edges of a bulk crystal in our DFT code (20 atoms): 5 s on 16 vCPUs (AMD EPYC).", "HSE06 band edges of a bulk crystal in our DFT code (20 atoms): 28 s on 16 vCPUs (AMD EPYC).", "r²SCAN+rVV10 potentials and edges of a bulk crystal in our DFT code (2 atoms): 6 s on 16 vCPUs (Intel Xeon).", "HSE06 band edges of a bulk crystal in our DFT code (2 atoms): 8 s on 16 vCPUs (Intel Xeon).", "r²SCAN+rVV10 relaxation of a slab in our DFT code, 4 runs (70 to 142 atoms): 484 to 1,099 s each on 16 vCPUs (Intel Xeon).", "r²SCAN+rVV10 single point of a slab in our DFT code, 4 runs (70 to 142 atoms): 67 to 428 s each on 16 vCPUs (Intel Xeon).", "r²SCAN+rVV10 relaxation of a slab in our DFT code (72 atoms): 43 s on 16 vCPUs (Intel Xeon).", "r²SCAN+rVV10 single point of a slab in our DFT code (72 atoms): 26 s on 16 vCPUs (Intel Xeon)."]}